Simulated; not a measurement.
{"reaction": "IrH(CO)3 + CH3CH2I → IrH(C2H5)I(CO)3", "what": "Oxidative addition in the gas: the metal inserts into the C–I bond of CH3CH2I.", "about": "One reaction of two uncharged molecules in the gas. The first is a precursor for atomic layer or chemical vapour deposition, a fragment of one or the product of its earlier exchanges, and the other a co-reactant, etchant, by-product or radical that it may meet. Such reactions run where doses overlap, and are only analogues of those on a surface. The reaction was listed by rule, so the same pair may react faster in another way, and its molecules may never have been made. Each is taken as a monomer, though some, such as BH3 and many of Al's, dimerise. Formulas show which atoms are joined, and no multiple bonds.", "method": {"program": "PySCF 2.15.1, in Gaussian basis sets with density fitting. Elements beyond Kr have scalar-relativistic core potentials, and lighter ones no relativity.", "search": "The learned potential OrbMol-v2 searched each molecule's shapes, conformers and spins. It sought the path from random guesses with the bonds half made, and by drawing the free molecules together, and followed each saddle down on both sides. Isomers of one complex are taken to interconvert freely.", "structures": "The lowest few forms of each molecule and the lowest path's saddles were relaxed in ωB97X-D3(BJ), in def2-TZVP with def2-SVP on C and H. So were that path's intermediates, and the reactants' complex and the deepest one where the potential binds them by over 34 kJ/mol, in one whole spin. That functional also gave the harmonic vibrations (by finite differences), the dipoles, the Mayer bond orders and the Hirshfeld charges, whose free atoms are spherical, spin-restricted Hartree–Fock ones.", "energies": "Single points on those structures in def2-TZVPD, with no counterpoise correction. ωB97M-V is the main method, and each molecule has the spin that is lowest in it. Open shells are unrestricted, and so is a singlet saddle, pair's complex or molecule with a partly filled d shell, where ωB97X-D3(BJ) finds that lower. Those states were tested for stability only in that functional, from which the others start. The d⁰ molecules of Cr, Ru and Os were tested too, unless a doubt says otherwise, but are taken as open shells only where all four functionals prefer that by 8 kJ/mol or more, since exact exchange favours it. Other singlet molecules are restricted and untested. r²SCAN has no exact exchange, and usually puts barriers too low. Spin–orbit coupling is left out, but for the levels of free O, OH and halogen atoms, which are from separate first-order PBE0 runs in our DFT code.", "CCSD(T)": "On restricted Hartree–Fock orbitals with a frozen core, in def2-TZVPP, plus MP2's change on going to def2-QZVPP. It isn't extrapolated to a complete basis. Transition metals' outer s and p shells, and the d shells of Ga to Br and In to I, are correlated in these valence bases with no counterpoise correction, which overbinds their saddles and complexes (by up to 26 kJ/mol, or 39%, in a few tests in MP2).", "thermal_terms": "Ideal gases at 1 bar, of rigid rotors with unscaled harmonic vibrations, each in one conformer. The entropy of modes under about 100 cm⁻¹ is damped by Grimme's formula. All the methods share these terms.", "rates": "Transition-state theory from the free reactants over each saddle, with Eckart's tunnelling. That is in series with their meeting, as hard spheres 5 Å across, and with the products' parting, by detailed balance with such a meeting (or for a single product, with its falling apart at kT/h). They're forward rates, in the limit of high pressure, with any complex in a steady state. An error of 10 kJ/mol changes one eightfold at 300 °C. The shared entropies' error can be tenfold too, and isn't in the spread."}, "known_errors": ["Against measurements on small molecules, ωB97M-V missed three of our five marks. Its reaction enthalpies are off by 7 kJ/mol on average (8%) in 27 cases with no transition metal, which passed, and by 20 (24%) in 14 with one, which missed. Its 16 rates of abstraction are off threefold on average, which passed. Its 12 other rates are off twentyfold, and their changes between like cases by 106%, which missed. The worst are its only two of transition metals: Ti(NMe2)4 with NH3 is ten million times too slow, for no known reason, and Fe(CO)4 with H2, which changes spin, 20,000 times too fast. Its 20 activation energies are off by 7 kJ/mol (42%), which missed. In that order CCSD(T), which lacks that Ti case, is off by 6%, 16%, elevenfold, eightfold and 21%. Four more cases have no calculated rate. Nearly all the rates are of silanes and germanes, and none is of Mo, W, Ru, Rh or Ir, nor of an exchange between centres, a silylation, an addition to an oxo or a transfer of O.", "In 47 random cases with a rate, most of them small, a separate search from other random starts gave one over ten times higher in 1 (2%), by 300,000 times, and over ten times lower in 2.", "DFT refines only the potential's lowest saddle for a stage, unless that fails. "], "molecules": {"IrH(CO)3": {"spin": "singlet", "charges_e": ["Ir -0.10"], "dipole_D": 0.53, "symmetry_number": 2}, "CH3CH2I": {"spin": "singlet", "reacting_bonds": ["C–I 2.13 Å, order 1.03"], "charges_e": ["C -0.08"], "dipole_D": 1.91, "symmetry_number": 1}, "IrH(C2H5)I(CO)3": {"spin": "singlet", "reacting_bonds": ["Ir–C 2.16 Å, order 0.77", "Ir–I 2.71 Å, order 0.61"], "charges_e": ["Ir +0.09"], "dipole_D": 3.84, "symmetry_number": 1}}, "the_parted_bond_in_the_product": "C–I 3.42 Å, order 0.03", "reaction_enthalpy_at_298_K_kJ_mol": {"ωB97M-V": -118.9, "PW6B95-D3(BJ)": -99.9, "PBE0-D3(BJ)": -111.2, "r²SCAN-D4": -109.4, "CCSD(T)": -123.9, "range": "24.0 kJ/mol, 21% of their mean size", "signs": "agree"}, "of_which_zero_point_kJ_mol": 8.5, "reaction_entropy_at_298_K_J_mol_K": -183.9, "ωB97M-V_reaction_free_energy_at_1_bar_kJ_mol": {"100 °C": -49.4, "200 °C": -29.8, "300 °C": -10.2, "400 °C": 9.4}, "paths": [{"whole_spin": "singlet", "tries": 128, "path": "The lowest found. A lower one may exist.", "stages": [{"saddle_between": "the reactants' complex and the product, by descents in DFT", "imaginary_mode_cm-1": "520i", "enthalpy_over_the_free_reactants_at_298_K_kJ_mol": {"ωB97M-V": 110.1, "PW6B95-D3(BJ)": 103.9, "PBE0-D3(BJ)": 96.4, "r²SCAN-D4": 86.1, "CCSD(T)": 100.8, "range": "24.0 kJ/mol, 24% of their mean size", "signs": "agree"}, "of_which_zero_point_kJ_mol": 1.5, "entropy_at_298_K_J_mol_K": -175.0, "parting": ["C–I 2.59 Å, order 0.63"], "forming": ["Ir–C 2.77 Å, order 0.25", "Ir–I 2.75 Å, order 0.43"], "charge_on_the_first_reactants_atoms_e": -0.06, "structure_Å": "Ir 0.00 0.00 0.00; C 0.86 -0.73 -1.53; O 1.45 -1.21 -2.39; C -1.72 -0.95 -0.14; O -2.72 -1.48 -0.22; C 0.47 -0.57 1.79; O 0.84 -0.98 2.79; H 1.36 0.87 0.11; C 0.29 2.61 -2.27; H 1.17 1.96 -2.32; H 0.51 3.48 -1.64; H 0.08 2.99 -3.29; C -0.94 1.87 -1.82; H -1.12 0.92 -2.30; H -1.85 2.47 -1.82; I -1.24 2.35 0.71"}], "lowest_complexes_found": [{"what": "the reactants' complex", "enthalpy_over_the_free_reactants_at_298_K_kJ_mol": {"ωB97M-V": -35.3, "PW6B95-D3(BJ)": -30.0, "PBE0-D3(BJ)": -43.8, "r²SCAN-D4": -42.4, "range": "13.8 kJ/mol, 36% of their mean size", "signs": "agree"}, "entropy_at_298_K_J_mol_K": -162.5, "parting": ["C–I 2.13 Å, order 1.00"], "forming": ["Ir–C 3.75 Å, order 0.00", "Ir–I 2.72 Å, order 0.39"], "charge_on_the_first_reactants_atoms_e": -0.21}]}], "rates": {"°C": [100, 200, 300, 400], "log10_rate_constant_cm3_per_molecule_and_s": {"ωB97M-V": [-31.0, -27.7, -25.6, -24.0], "PW6B95-D3(BJ)": [-30.2, -27.1, -25.0, -23.5], "PBE0-D3(BJ)": [-29.1, -26.2, -24.3, -23.0], "r²SCAN-D4": [-27.7, -25.1, -23.4, -22.2], "CCSD(T)": [-29.7, -26.7, -24.7, -23.3], "range": [3.3, 2.6, 2.2, 1.8]}, "ωB97M-V_log10_chance_per_collision": [-21.4, -18.1, -16.0, -14.5], "ωB97M-V_limited_at_300_°C_by": "a saddle", "ωB97M-V_tunnelling_factor_at_the_highest_saddle": [1.2, 1.1, 1.1, 1.1]}, "doubts": ["A single product has to lose its energy in collisions, so at a reactor's low pressure the rate can be far lower, or the product may fall apart in another way.", "Only side-on paths were sought, and none by attack on the carbon's back or by radicals."], "run_times": ["search over shapes, conformers and spins, with the learned potential OrbMol-v2, 3 runs (8 to 16 atoms): 19 to 87 s each on 4 vCPUs (AMD EPYC).", "ωB97X-D3(BJ) relaxations and vibrations, and single points in four functionals, in PySCF (8 atoms): 1,010 s on 16 vCPUs (AMD EPYC).", "ωB97X-D3(BJ) relaxations and vibrations, and single points in four functionals, in PySCF (8 atoms): 100 s on 4 vCPUs (AMD EPYC).", "ωB97X-D3(BJ) relaxations and vibrations, and single points in four functionals, in PySCF (16 atoms): 3,257 s on 8 vCPUs (AMD EPYC).", "search for a reaction's path, with the learned potential OrbMol-v2, 2 runs (16 atoms): 403 to 478 s each on 16 vCPUs (AMD EPYC).", "ωB97X-D3(BJ) saddle search and vibrations, and single points in four functionals, in PySCF (16 atoms): 3,852 s on 8 vCPUs (AMD EPYC).", "ωB97X-D3(BJ) relaxation of a complex, its vibrations, and single points in four functionals, in PySCF (16 atoms): 2,334 s on 8 vCPUs (Intel Xeon).", "CCSD(T) in a triple-zeta basis, and MP2 in that and a quadruple-zeta one, in PySCF, 2 runs (16 atoms): 9,450 to 15,863 s each on 32 vCPUs (AMD EPYC).", "CCSD(T) in a triple-zeta basis, and MP2 in that and a quadruple-zeta one, in PySCF (8 atoms): 777 s on 16 vCPUs (Intel Xeon).", "CCSD(T) in a triple-zeta basis, and MP2 in that and a quadruple-zeta one, in PySCF (8 atoms): 102 s on 8 vCPUs (AMD EPYC)."]}